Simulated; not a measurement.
{"formula": "Ba7Ti(BO3)6", "space_group": "R-3", "property": "phonon spectrum", "method": {"name": "harmonic phonons by finite displacements in r²SCAN", "program": "The DFT code for the forces and phonopy 4.13 for the interpolation, with our own scripts for the force constants and sums", "known_error": "In our tests of r²SCAN on insulators without moments, the highest optical frequency at Γ, without any longitudinal shift, was typically 1.3% from the measured one (91 crystals) and the entropy at 298 K 1.2% (62), with nine in ten within about 6 and 4%, but one soft polar mode was 30% too low."}, "notes": ["The force constants are from frozen waves at 4 distinct wavevectors, on a superlattice that is at least 16 Å across.", "The LO–TO splitting is from Born charges and ε∞ found by perturbation theory with r²SCAN.", "The optical frequencies at Γ are without the shift of the longitudinal modes.", "The sums over the modes are given whether or not the crystal survives to each temperature, and leave out anharmonicity and thermal expansion.", "An instability between the calculated wavevectors could be missed, as could a weak one to a uniform strain.", "The Debye temperature is that of a Debye spectrum with the same mean frequency, and can lie far from the usual one, which rests on the sound waves.", "The dispersion's lines are in the reciprocal axes of the conventional cell, and run from Γ up to the wave that doubles the primitive cell. A point with * is interpolated, which is least sure for the lowest branches, and can make a real mode imaginary. At ζ = 0 the longitudinal modes have their shift for that direction. Only the lowest and the highest modes are listed, and … stands for the rest.", "Wavevectors q are in the reciprocal axes of the conventional cell. After ≡ comes the shortest equivalent one.", "The remaining notes are on the crystal's structure and ground state.", "In a wide-gap oxide of Ti, V, Nb, Ta, Mo or W, the gap in r²SCAN is typically 0 to 15% below the measured edge of absorption, by our tests."], "values": {"has_imaginary_modes": false, "highest_frequency_cm-1": 1348, "optical_frequencies_at_gamma_cm-1": [59, 63, 65, 65, 73, 73, 74, 74, 85, 87, 96, 98, 98, 113, 116, 116, 126, 126, 137, 145, 145, 152, 152, 153, 165, 165, 173, 177, 188, 188, 190, 190, 199, 203, 210, 210, 237, 237, 237, 253, 253, 260, 260, 267, 269, 269, 275, 297, 297, 297, 305, 305, 326, 337, 342, 343, 343, 552, 555, 555, 555, 555, 558, 606, 611, 611, 620, 620, 621, 739, 739, 745, 752, 752, 759, 897, 910, 910, 910, 910, 942, 1118, 1118, 1119, 1147, 1147, 1236, 1298, 1298, 1304, 1308, 1308, 1317], "highest_longitudinal_frequency_at_gamma_cm-1": 1348, "frequencies_at_zone_boundary_cm-1": {"q = (1/2, 0, 1/2)": [43, 48, 48, 56, 59, 62, 63, 70, 75, 77, 81, 84, 89, 90, 93, 104, 110, 115, 117, 118, 136, 136, 144, 146, 147, 155, 163, 164, 170, 175, 175, 185, 186, 190, 196, 200, 206, 210, 212, 228, 236, 242, 250, 252, 261, 266, 268, 273, 274, 277, 287, 296, 299, 305, 322, 332, 342, 347, 352, 387, 551, 553, 553, 556, 561, 563, 606, 609, 611, 616, 622, 628, 739, 742, 746, 752, 756, 756, 904, 910, 910, 911, 914, 942, 1120, 1129, 1140, 1143, 1157, 1245, 1292, 1303, 1310, 1310, 1319, 1334], "q = (0, 0, 3/2) ≡ (0, 1, 1/2)": [46, 46, 52, 52, 59, 61, 71, 74, 75, 75, 79, 79, 87, 87, 96, 97, 97, 110, 110, 119, 139, 139, 145, 145, 156, 157, 161, 161, 161, 162, 181, 181, 191, 191, 199, 205, 205, 209, 218, 230, 232, 232, 249, 249, 252, 272, 272, 276, 277, 277, 291, 291, 310, 310, 316, 316, 348, 365, 365, 365, 554, 554, 554, 564, 564, 565, 605, 605, 611, 611, 619, 634, 739, 739, 747, 755, 755, 758, 900, 908, 908, 915, 915, 942, 1126, 1129, 1129, 1137, 1137, 1252, 1287, 1296, 1296, 1311, 1341, 1341], "q = (0, 1/2, 1) ≡ (1/2, 1/2, 0)": [46, 48, 49, 53, 55, 63, 70, 72, 73, 77, 78, 81, 87, 93, 96, 98, 104, 113, 115, 125, 129, 139, 139, 148, 149, 154, 159, 163, 169, 176, 181, 183, 189, 189, 195, 203, 205, 210, 221, 228, 235, 238, 253, 254, 259, 266, 268, 270, 275, 282, 284, 286, 300, 309, 321, 331, 338, 350, 350, 398, 551, 552, 555, 558, 562, 564, 606, 609, 609, 616, 620, 630, 739, 741, 747, 754, 756, 757, 899, 908, 910, 911, 916, 941, 1122, 1123, 1128, 1136, 1142, 1256, 1293, 1294, 1296, 1314, 1337, 1341]}, "dispersion_cm-1": {"(ζ, 0, 0)": {"ζ = 0": [0, 0, 0, 59, 63, 65, 66, 73, 74, 74, 76, 85, 87, 96, 98, 98, 113, 116, 117, "…", 1298, 1304, 1308, 1308, 1317, 1348], "ζ = 3/4*": [46, 49, 52, 56, 60, 62, 65, 71, 73, 76, 79, 81, 87, 89, 95, "…", 1295, 1297, 1315, 1335, 1342], "ζ = 3/2": [46, 48, 49, 53, 55, 63, 70, 72, 73, 77, 78, 81, 87, 93, 96, "…", 1294, 1296, 1314, 1337, 1341]}, "(ζ, ζ, 0)": {"ζ = 0": [0, 0, 0, 59, 63, 65, 66, 73, 74, 74, 76, 85, 87, 96, 98, 98, 113, 116, 117, "…", 1298, 1304, 1308, 1308, 1317, 1348], "ζ = 1/3*": [36, 39, 52, 56, 62, 65, 68, 72, 74, 76, 79, 81, 86, 87, 94, "…", 1295, 1300, 1312, 1332, 1344], "ζ = 1/2": [46, 48, 49, 53, 55, 63, 70, 72, 73, 77, 78, 81, 87, 93, 96, "…", 1294, 1296, 1314, 1337, 1341]}, "(0, 0, ζ)": {"ζ = 0": [0, 0, 0, 59, 65, 65, 68, 73, 73, 74, 74, 85, 87, 96, 98, 98, 116, 116, 117, 126, 126, 145, 145, 152, 152, "…", 1236, 1298, 1298, 1304, 1308, 1308, 1320], "ζ = 3/4*": [47, 47, 55, 55, 55, 63, 63, 63, 68, 77, 86, 86, 88, 88, 103, 108, 108, 117, 123, 123, 124, 141, "…", 1258, 1292, 1295, 1295, 1319, 1332, 1332], "ζ = 3/2": [46, 46, 52, 52, 59, 61, 71, 74, 75, 75, 79, 79, 87, 87, 96, 97, 97, 110, 110, 119, 139, 139, 145, 145, "…", 1252, 1287, 1296, 1296, 1311, 1341, 1341]}}, "density_of_states": {"bin_width_cm-1": 100, "percent_of_modes": [16, 20, 18, 8, 0, 6, 6, 6, 0, 6, 0, 5, 3, 4]}, "mean_frequency_cm-1": 446, "mean_frequency_by_element_cm-1": {"Ba": 99, "Ti": 314, "B": 877, "O": 444}, "debye_temperature_of_the_mean_frequency_K": 855, "widest_gap_cm-1": 175, "branch_groups": [{"branches": 60, "range_cm-1": [0, 420], "kinetic_energy_percent": {"O": 55, "Ba": 35}}, {"branches": 6, "range_cm-1": [550, 565], "kinetic_energy_percent": {"O": 92}}, {"branches": 6, "range_cm-1": [605, 634], "kinetic_energy_percent": {"O": 88, "B": 10}}, {"branches": 6, "range_cm-1": [739, 759], "kinetic_energy_percent": {"B": 79, "O": 21}}, {"branches": 5, "range_cm-1": [897, 916], "kinetic_energy_percent": {"O": 96}}, {"branches": 1, "range_cm-1": [941, 942], "kinetic_energy_percent": {"O": 100}}, {"branches": 5, "range_cm-1": [1117, 1224], "kinetic_energy_percent": {"B": 71, "O": 28}}, {"branches": 1, "range_cm-1": [1236, 1258], "kinetic_energy_percent": {"B": 68, "O": 32}}, {"branches": 6, "range_cm-1": [1287, 1348], "kinetic_energy_percent": {"B": 74, "O": 26}}], "zero_point_energy_meV_per_atom": 82.9, "vibrational_free_energy_meV_per_atom": {"50 K": 82, "100 K": 80, "200 K": 68, "298 K": 49, "600 K": -42, "1000 K": -215}, "vibrational_entropy_J_per_K_mol_atoms": {"50 K": 2.5, "100 K": 7.1, "200 K": 15.4, "298 K": 21.7, "600 K": 35.5, "1000 K": 47.1}, "isochoric_heat_capacity_J_per_K_mol_atoms": {"50 K": 4.4, "100 K": 9.3, "200 K": 14.4, "298 K": 17.3, "600 K": 21.8, "1000 K": 23.6}, "isochoric_specific_heat_at_298_K_J_per_g_K": 0.407, "mean_on_site_force_constant_N_per_m": {"Ba": 105, "Ti": 338, "B": 589, "O": 281}, "rms_displacement_along_one_axis_at_298_K_Å": {"Ba": 0.101, "Ti": 0.076, "B": 0.089, "O": 0.107}, "rms_displacement_along_one_axis_at_0_K_Å": {"Ba": 0.039, "Ti": 0.039, "B": 0.055, "O": 0.063}, "rms_displacement_by_axis_at_298_K_Å": {"Ba": {"c": 0.103, "perpendicular to c": 0.1}, "Ti": {"c": 0.07, "perpendicular to c": 0.079}, "B": {"c": 0.086, "perpendicular to c": 0.09}, "O": {"c": 0.102, "perpendicular to c": 0.11}}}, "structure": {"cell": {"a": 13.055, "c": 9.579}, "sites": [["Ba", "3a", 0, 0, 0], ["Ba", "18f", 0.0403, 0.4707, 0.3031], ["Ti", "3b", 0, 0, 0.5], ["B", "18f", 0.0595, 0.1908, 0.2521], ["O", "18f", 0.0079, 0.2544, 0.2098], ["O", "18f", 0.0362, 0.1411, 0.388], ["O", "18f", 0.0386, 0.8633, 0.1707]], "relaxed_in": "r²SCAN", "starting_structure": "a guess, made by putting other elements into another crystal's structure, and relaxing or resizing it with learned potentials"}, "ground_state": {"method": "r²SCAN", "program": "dft", "energy_above_hull_meV_per_atom": 0, "magnetic_order": "none"}, "notes_on_the_results": {"notes": ["The zone's boundary is listed only where a wave doubles the cell. The softest mode there has 82% of its kinetic energy on Ba and 12% on O. Ba moves furthest."]}, "run_times": {"this_property": ["r²SCAN single point (32 atoms, 32 k-points): 27 s on 4 vCPUs (AMD EPYC).", "r²SCAN single point, 149 runs: from 12 s (32 atoms, 32 k-points) to 32 s (64 atoms, 16 k-points) on 16 vCPUs (AMD EPYC), summing to 52 min.", "r²SCAN DFPT permittivity and Born charges with their ground state (32 atoms, 3×3×3 k-mesh, further k-points of its own for the field's response): 20 s on 16 vCPUs (AMD EPYC).", "phonopy, phonon spectrum and thermal properties from given force constants (32 atoms): 9 s on 4 vCPUs (AMD EPYC).", "phonopy, phonon density of states from given force constants (32 atoms): 4 s on 4 vCPUs (AMD EPYC).", "phonopy, phonon dispersion from given force constants (32 atoms): 2 s on 4 vCPUs (AMD EPYC).", "Together these used 14 vCPU-hours."]}}